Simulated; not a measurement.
{"formula": "FrAcS2", "space_group": "R-3m", "property": "band gap", "method": {"name": "HSE06, without phonons or spin–orbit coupling, but for the values that name the coupling", "program": "dft", "known_error": "In our tests on 150 semiconductors to which it gave 1 to 4 eV, HSE06 missed the measured gap by 0.3 eV on average, and was up to about 1 eV too narrow in ionic ones."}, "notes": ["HSE06's band edges were sought on its k-mesh, at points where the ground state's bands lie at or near their edges, and where its own levels pointed to a narrower gap. So a place that symmetry doesn't fix is usually taken from those bands, and is only rough.", "The change that spin–orbit coupling makes to the gap is from HSE06 made self-consistent with it.", "In our tests on 16 gaps under 4 eV, HSE06 with the coupling was 0.2 eV narrower than measured on average, and it can be 1 eV narrower in an ionic crystal.", "Coordinates of k are in the reciprocal axes of the conventional cell.", "The remaining notes are on the crystal's structure and ground state.", "Nearly all the compounds of Fr from which the hull is built are copies of like elements' compounds, so a missing competing phase is likelier than usual."], "values": {"band_gap_eV": 3.51, "gap_type": "indirect", "valence_top_at": "near k = (0.28, 0, 0.97)", "conduction_bottom_at": "zone-boundary point k = (0, 0.5, 1)", "least_direct_gap_eV": 3.61, "least_direct_gap_at": "zone-boundary point k = (0, 0.5, 1)", "band_gap_with_spin_orbit_eV": 3.42, "gap_type_with_spin_orbit": "direct, or nearly so", "least_direct_gap_with_spin_orbit_eV": 3.42}, "structure": {"cell": {"a": 4.462, "c": 24.674}, "sites": [["Fr", "3a", 0, 0, 0], ["Ac", "3b", 0, 0, 0.5], ["S", "6c", 0, 0, 0.23]], "relaxed_in": "r²SCAN+rVV10", "starting_structure": "a guess, made by putting other elements into another crystal's structure, with its cell estimated from like compounds, by learned potentials and a fit to DFT's volumes"}, "ground_state": {"method": "r²SCAN+rVV10", "program": "dft", "energy_above_hull_meV_per_atom": 0, "band_gap_eV": 2.91, "band_gap_with_spin_orbit_eV": 2.83, "magnetic_order": "none"}, "run_times": {"this_property": ["HSE06 single point with band energies, 2 runs (4 atoms): 13 s (32 k-points, bands at 1 k-point) and 23 s (64 k-points, bands at 4 k-points) on 16 vCPUs (Intel Xeon).", "HSE06+SOC single point with band energies (4 atoms, 32 k-points, bands at 1 k-point): 7.0 min on 16 vCPUs (Intel Xeon).", "Together these used 2.0 vCPU-hours."]}}